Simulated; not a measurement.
{"material": "F-43m CdSe(111)A on R-3m GeSb₂Te₄(0001)", "family": "junctions of semiconductors and insulators", "design": {"substrate": "GeSb2Te4", "film": "CdSe F-43m", "fit": 1}, "method": "One abrupt interface between two stoichiometric slabs in vacuum, at 0 K, with the film strained to the substrate. Indices are on the axes of each space group's standard setting. Each crystal was relaxed beforehand in r²SCAN+rVV10 in VASP. The learned potential PET-MAD ranked its faces and endings, and with D3 chose the arrangement, and but for magnetic metals and some other magnets set the film's thinning and inner displacements and each slab's far face, which DFT holds as they are. r²SCAN+rVV10 in our DFT code (PAW, 480 eV, dipole correction) relaxed up to 6 Å on each side of the interface, and the same atoms of each slab alone, for up to three pairs of endings. The values are those of the pair with the highest work of separation less the cost of its two cuts, which is the potential's less what the bare slabs gain in DFT. Band edges are those of the unstrained bulk crystals in HSE06, plus any spin–orbit shift, lined up by the atoms' potentials in each slab's middle, and followed to the interface along any field there. The spin–orbit shifts of GeSb₂Te₄ are HSE06's own, on that build. They're how far the whole zone's edges move, against the mean potential, when the coupling is turned on. The spin–orbit shifts of CdSe are from r²SCAN in VASP.", "check_against_measurements": {"summary": "The valence offsets were compared with published measurements on 103 pairs, whatever face was measured, and the conduction offsets on 40, many of them derived from measured gaps. They were 0.91 and 0.93 eV off (root mean square). Half of the valence offsets were within 0.38 eV, but 19 missed by over 1 eV, and the worst by 3.9 eV. Sorted afterwards, those with a face that is said to be made neutral by a partly filled plane, or with a warning of a field, did no better than predicting no change, and those with a gap of over 6 eV were about 1.2 eV off. The work and the dipole are unchecked. About a fifth of the library was added after this comparison: most of its magnets, ordered alloys and semimetals, every crystal of over 24 atoms, and those with Pr, Nd or a noble gas.", "properties": {"valence offset": {"bar": "missed, with a mean error in a change of 0.92 eV, against a bar of 0.35 and 1.76 for predicting no change", "least_change_taken_as_resolved": "0.95 eV"}, "conduction offset": {"bar": "missed, with a mean error in a change of 0.70 eV, against a bar of 0.35 and 1.42 for predicting no change", "least_change_taken_as_resolved": "0.95 eV"}}}, "known_limit": "Our DFT code often warns that a k-mesh, which is shifted off Γ, lacks the crystal's symmetry. For 107 bulk crystals with that warning, the HSE06 gaps were within 0.1 eV of VASP's. Its effect on the slabs is untested.", "warnings": ["GeSb₂Te₄ is a small ordered cell, which stands for a crystal whose mixed atoms are usually disordered. Its gap and band edges may differ from a random one's by a few tenths of an eV.", "Nothing tests how far the two crystals would react in time, or whether this interface could be grown. Other faces, endings or oxygen contents can give very different values."], "caution": "Some of these results are doubtful; see the notes after them.", "substrate": {"formula": "GeSb2Te4", "space_group": "R-3m", "lattice_lengths_A": [4.26, 4.26, 41.25], "face": "(0001)", "cells_in_the_ending": 1, "outer_planes_before_relaxing": "Te, Sb at 1.7 Å", "on_the_relaxed_bare_face": "each element's outermost atom lies at a depth of 0.0 Å for Te, 1.7 Å for Sb and 5.4 Å for Ge", "hse06_gap_eV": 0.12, "r2scan_rvv10_gap_without_spin_orbit_coupling_eV": 0.31, "spin_orbit_coupling_included": true, "bare_ionisation_energy_eV": 4.61, "bare_electron_affinity_eV": 4.48}, "film": {"formula": "CdSe", "space_group": "F-43m", "lattice_lengths_A": [6.111, 6.111, 6.111], "face": "(111)A", "cells_in_the_ending": 4, "outer_planes_before_relaxing": "Cd₃, Se₄ at 0.9 Å", "on_the_relaxed_bare_face": "each element's outermost atom lies at a depth of 0.0 Å for Cd and 0.0 Å for Se", "note": "The lattice lengths are the unstrained crystal's, and the bare levels the strained film's.", "hse06_gap_eV": 1.39, "r2scan_rvv10_gap_without_spin_orbit_coupling_eV": 1.01, "spin_orbit_coupling_included": true, "bare_ionisation_energy_eV": 5.5, "bare_electron_affinity_eV": 4.11}, "fit": "4 cells of CdSe(111)A on 4 of GeSb₂Te₄(0001), with [1-10] along [1-210], in 62.9 Å² and 112 atoms; the film is strained by −1.4% and −1.4% in the plane and +1.3% along its normal", "values": {"valence_offset_eV": -0.49, "conduction_offset_eV": 0.78, "work_of_separation_J_per_m2": 0.36, "shortest_distance_across_A": 3.19, "interface_dipole_eV": 0.4, "alignment": "straddling (type I), with the lower conduction edge in GeSb₂Te₄ and the higher valence edge in GeSb₂Te₄"}, "standard_errors": {}, "definitions": {"valence_offset_eV": "The film's valence edge less the substrate's.", "conduction_offset_eV": "The film's conduction edge less the substrate's.", "work_of_separation_J_per_m2": "The energy to part the interface into two relaxed slabs, with the film still strained.", "shortest_distance_across_A": "The shortest distance between an atom of the substrate and one of the film.", "interface_dipole_eV": "How far joining raises the film's levels against the substrate's, from where a common vacuum level puts them."}, "search": ["the learned potential PET-MAD, with D3's dispersion, relaxed 32 placings of 2 pairs of endings, and has a work of separation of 0.40 J/m² for this one", "GeSb₂Te₄ ends, before relaxing and in one cell of its face, in Te, Sb at 1.7 Å", "CdSe(111)A is made neutral by a partly filled outer plane, and ends, before relaxing and in 4 cells of its face, in Cd₃, Se₄ at 0.9 Å"], "other_endings": ["in the same DFT with CdSe ending in Se, Cd₄ at 2.6 Å, which ranks 0.23 J/m² behind: valence offset −1.05 eV, conduction offset +0.22 eV, dipole +0.46 eV and work of separation 0.24 J/m², with a bare ionisation energy of 6.11 eV for CdSe and Cd–Te nearest across (its joined cell's furthest atom, of Se, moved 2.70 Å; less sure, for a rearranged joined cell and a rearranged bare slab)"], "bonding": "shortest distance across 3.19 Å (Cd–Te, the film's atom first); contacts within 1.17 times their covalent radii and 0.7 Å of both atoms' shortest: Cd–Te 4.8 per nm² at 3.19 Å", "structure": {"cell_A": [[8.52, 0.0, 0.0], [-4.26, 7.378, 0.0], [0.0, 0.0, 64.0]], "symbols": "Te Sb Te Ge Te Sb Te Te Sb Te Ge Te Sb Te Te Sb Te Ge Te Sb Te Te Sb Te Ge Te Sb Te Te Sb Te Ge Te Sb Te Te Sb Te Ge Te Sb Te Te Sb Te Ge Te Sb Te Te Sb Te Ge Te Sb Te Cd Se Se Se Se Cd Cd Cd Cd Se Se Se Se Cd Cd Cd Cd Se Se Se Se Cd Cd Cd Cd Se Se Se Se Cd Cd Cd Cd Se Se Se Se Cd Cd Cd Cd Se Se Se Se Cd Cd Cd Cd Se Se Se Se Cd Cd Cd", "substrate_atoms": 56, "positions_from_the_learned_potential_A": [[0.0, 2.46, 6.82], [2.14, 1.23, 8.52], [0.0, 0.0, 10.53], [-0.0, 2.46, 12.18], [2.13, 1.23, 13.87], [2.13, 3.69, 15.88], [-0.0, 2.46, 17.58], [2.13, 1.23, 20.54], [0.0, 0.0, 22.24], [0.0, 2.46, 24.24], [2.13, 1.23, 25.93], [2.13, 3.7, 27.59], [-0.0, 2.46, 29.58], [2.13, 1.24, 31.27], [-2.13, 6.15, 6.82], [0.01, 4.92, 8.52], [-2.13, 3.69, 10.53], [-2.13, 6.15, 12.18], [-0.0, 4.92, 13.87], [-0.0, 7.38, 15.88], [-2.13, 6.15, 17.58], [-0.0, 4.92, 20.54], [-2.13, 3.69, 22.24], [-2.13, 6.15, 24.24], [-0.0, 4.92, 25.93], [4.26, 0.01, 27.59], [-2.17, 6.12, 29.61], [-0.01, 4.93, 31.27], [4.26, 2.46, 6.82], [6.4, 1.23, 8.52], [4.26, 0.0, 10.53], [4.26, 2.46, 12.18], [6.39, 1.23, 13.87], [6.39, 3.69, 15.88], [4.26, 2.46, 17.58], [6.39, 1.23, 20.54], [4.26, 0.0, 22.24], [4.26, 2.46, 24.24], [6.39, 1.23, 25.93], [-2.13, 3.7, 27.59], [4.26, 2.51, 29.61], [6.39, 1.24, 31.27], [2.13, 6.15, 6.82], [4.27, 4.92, 8.52], [2.13, 3.69, 10.53], [2.13, 6.15, 12.18], [4.26, 4.92, 13.87], [4.26, 7.38, 15.88], [2.13, 6.15, 17.58], [4.26, 4.92, 20.54], [2.13, 3.69, 22.24], [2.13, 6.15, 24.24], [4.26, 4.92, 25.93], [4.25, 7.38, 27.59], [2.17, 6.12, 29.6], [4.25, 4.93, 31.37], [4.28, 2.46, 57.18], [8.51, 0.02, 56.33], [4.24, 0.09, 56.13], [2.21, 3.65, 56.15], [6.32, 3.65, 56.12], [4.26, 5.12, 55.12], [0.01, 4.92, 55.36], [1.95, 1.15, 55.1], [6.54, 1.12, 55.1], [4.24, 4.93, 52.5], [-0.02, 4.92, 52.66], [2.1, 1.24, 52.49], [6.37, 1.23, 52.49], [4.24, 2.47, 51.62], [-0.02, 2.47, 51.62], [-2.15, 6.15, 51.62], [2.11, 6.15, 51.62], [4.24, 2.47, 48.98], [-0.02, 2.47, 48.98], [-2.15, 6.16, 48.98], [2.11, 6.16, 48.98], [4.24, 0.01, 48.04], [8.5, 0.01, 48.04], [6.37, 3.7, 48.04], [2.11, 3.7, 48.04], [4.24, 0.01, 45.4], [8.5, 0.01, 45.4], [6.37, 3.7, 45.4], [2.11, 3.7, 45.4], [-0.02, 4.93, 44.47], [4.24, 4.93, 44.47], [6.37, 1.24, 44.47], [2.11, 1.24, 44.47], [-0.02, 4.93, 41.83], [4.24, 4.93, 41.83], [6.37, 1.24, 41.83], [2.11, 1.24, 41.83], [-0.02, 2.47, 40.9], [4.24, 2.47, 40.9], [2.11, 6.15, 40.9], [-2.15, 6.15, 40.9], [-0.03, 2.46, 38.23], [4.23, 2.48, 38.28], [2.11, 6.16, 38.28], [-2.16, 6.15, 38.28], [4.24, 7.36, 37.29], [4.24, 0.01, 37.38], [2.12, 3.71, 37.29], [6.35, 3.71, 37.29], [4.25, 7.1, 34.66], [4.24, 0.02, 34.73], [2.36, 3.86, 34.67], [6.1, 3.85, 34.67], [-0.03, 4.75, 34.41], [1.95, 1.35, 34.4], [6.54, 1.34, 34.4]], "relaxed_positions_A": [[0.0, 2.46, 6.82], [2.14, 1.23, 8.52], [0.0, 0.0, 10.53], [0.0, 2.46, 12.18], [2.13, 1.23, 13.87], [2.13, 3.69, 15.88], [0.0, 2.46, 17.58], [2.13, 1.23, 20.54], [0.0, 0.0, 22.24], [0.0, 2.46, 24.24], [2.13, 1.23, 25.93], [2.14, 3.68, 27.61], [-0.01, 2.47, 29.59], [2.14, 1.22, 31.29], [-2.13, 6.15, 6.82], [0.01, 4.92, 8.52], [-2.13, 3.69, 10.53], [-2.13, 6.15, 12.18], [0.0, 4.92, 13.87], [0.0, 7.38, 15.88], [-2.13, 6.15, 17.58], [0.0, 4.92, 20.54], [-2.13, 3.69, 22.24], [-2.13, 6.15, 24.24], [0.0, 4.92, 25.93], [4.27, -0.01, 27.6], [-2.18, 6.14, 29.62], [0.01, 4.91, 31.29], [4.26, 2.46, 6.82], [6.4, 1.23, 8.52], [4.26, 0.0, 10.53], [4.26, 2.46, 12.18], [6.39, 1.23, 13.87], [6.39, 3.69, 15.88], [4.26, 2.46, 17.58], [6.39, 1.23, 20.54], [4.26, 0.0, 22.24], [4.26, 2.46, 24.24], [6.39, 1.23, 25.93], [-2.12, 3.68, 27.61], [4.24, 2.51, 29.62], [6.4, 1.22, 31.29], [2.13, 6.15, 6.82], [4.27, 4.92, 8.52], [2.13, 3.69, 10.53], [2.13, 6.15, 12.18], [4.26, 4.92, 13.87], [4.26, 7.38, 15.88], [2.13, 6.15, 17.58], [4.26, 4.92, 20.54], [2.13, 3.69, 22.24], [2.13, 6.15, 24.24], [4.26, 4.92, 25.93], [4.27, 7.37, 27.61], [2.14, 6.14, 29.62], [4.27, 4.91, 31.38], [4.28, 2.46, 57.18], [8.52, 0.02, 56.33], [4.24, 0.09, 56.12], [2.22, 3.65, 56.14], [6.32, 3.65, 56.12], [4.27, 5.12, 55.11], [0.02, 4.92, 55.36], [1.96, 1.15, 55.1], [6.54, 1.12, 55.1], [4.24, 4.93, 52.49], [-0.02, 4.92, 52.66], [2.11, 1.23, 52.48], [6.38, 1.23, 52.48], [4.24, 2.47, 51.61], [-0.02, 2.47, 51.61], [-2.15, 6.15, 51.61], [2.11, 6.15, 51.61], [4.24, 2.47, 48.97], [-0.02, 2.47, 48.97], [-2.15, 6.15, 48.97], [2.11, 6.15, 48.97], [4.24, 0.01, 48.04], [8.5, 0.01, 48.04], [6.37, 3.69, 48.04], [2.11, 3.69, 48.04], [4.24, 0.01, 45.4], [8.5, 0.01, 45.4], [6.37, 3.7, 45.4], [2.11, 3.7, 45.4], [-0.02, 4.92, 44.46], [4.24, 4.92, 44.46], [6.37, 1.24, 44.46], [2.11, 1.24, 44.46], [-0.02, 4.92, 41.82], [4.24, 4.92, 41.82], [6.37, 1.24, 41.82], [2.11, 1.24, 41.82], [-0.02, 2.47, 40.89], [4.24, 2.47, 40.89], [2.11, 6.15, 40.89], [-2.15, 6.15, 40.89], [-0.03, 2.47, 38.21], [4.23, 2.47, 38.26], [2.11, 6.16, 38.26], [-2.15, 6.16, 38.26], [4.24, 7.36, 37.29], [4.24, 0.01, 37.37], [2.13, 3.71, 37.29], [6.35, 3.71, 37.29], [4.25, 7.09, 34.64], [4.25, 0.01, 34.7], [2.37, 3.85, 34.65], [6.1, 3.86, 34.65], [-0.02, 4.74, 34.47], [1.96, 1.34, 34.47], [6.55, 1.34, 34.48]], "largest_force_eV_per_A": 0.039}, "notes_on_the_results": {"warnings": ["Spin–orbit coupling may close or invert GeSb₂Te₄'s gap, so its edges may be out by a few tenths of an eV.", "CdSe's bare levels, and so the dipole, are those of its partly filled plane, and may be far from a real surface's. So may the line-up, where the crystals hardly bond.", "The comparison with measurements had no search of the whole zone, and took every spin–orbit shift from r²SCAN, so it doesn't test how the edges of GeSb₂Te₄ are found here."]}, "run_times": ["structure search with the learned potential PET-MAD and D3 (112 atoms): 254 s on 16 vCPUs (Intel Xeon).", "r²SCAN+rVV10 potentials and edges of a bulk crystal in our DFT code, 2 runs (2 to 7 atoms): 6 to 18 s each on 16 vCPUs (Intel Xeon).", "HSE06 band edges of a bulk crystal in our DFT code, 2 runs (2 to 7 atoms): 11 to 31 s each on 16 vCPUs (AMD EPYC, Intel Xeon).", "r²SCAN+rVV10 relaxation of a slab in our DFT code, 5 runs (56 to 112 atoms): 24 to 306 s each on 16 vCPUs (AMD EPYC, Intel Xeon).", "r²SCAN+rVV10 single point of a slab in our DFT code, 5 runs (56 to 112 atoms): 46 to 697 s each on 16 vCPUs (AMD EPYC, Intel Xeon).", "HSE06 band edges of GeSb₂Te₄, at listed points and over the zone, in our DFT code (7 atoms): 35 s on 16 vCPUs (Intel Xeon).", "HSE06 band edges of GeSb₂Te₄ over the zone, without and with spin–orbit coupling, each started from r²SCAN, in our DFT code (7 atoms): 131 s on 16 vCPUs (Intel Xeon).", "HSE06 band edges of CdSe, at listed points and over the zone, in our DFT code (2 atoms): 10 s on 16 vCPUs (AMD EPYC)."]}